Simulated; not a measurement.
{"title": "Ordered monolayers of R–OH (R = dodecyl) on bare anatase TiO₂(101)", "method": "Plane-wave PAW DFT in VASP 6.6.1, at 0 K with no vibrations. rev-vdW-DF2 relaxed the structures, and r²SCAN+rVV10, optB88-vdW and BEEF-vdW are single points on those. The three vdW-DFs use VASP's recommended PAW datasets at 500 eV, and r²SCAN+rVV10 harder ones at 600 eV. The single points have real-space projectors, a dipole correction and on a metal a finer mesh of k-points than the relaxations. Smearing is Gaussian, of 0.15 eV on a metal and otherwise 0.03, and energies are extrapolated to none. At each density, rigid molecules with extended chains were packed from random starts, the learned potential PET-MAD-S with D3 relaxed and varied the best of those, and DFT relaxed the lowest few. The free molecule is the lowest of up to four conformers, with its chain extended. A second search on the potential began from the lowest arrangements of the heads and their protons that it had found with ethyl tails.", "known_errors": "This kind of calculation missed our marks against measured monolayers, each of which was compared at its measured density, or else at the one with the lowest energy per molecule. For 33 layers the change of work function was off by 0.5 to 0.6 eV (69 to 87%, by the functional), mostly too negative, which is about as poor as guessing one value. Only 8 of those were measured from a clean face, and there rev-vdW-DF2 was off by 0.4 eV (56%). The tilts of 22 were off by 23° (109%), mostly too large. The thicknesses of 13 were off by 18%, and the densities of 18 by 19%, both mostly too small. The energies are unchecked. A second, harder search of 55 random layers found a packing over 0.1 eV lower for 3 of them, by up to 0.3 eV (16%). It moved their changes of work function, which depend strongly on the packing, by about 0.14 eV (12%) on average, and by up to 1.6 eV. Finer k-points moved 16 layers' energies by at most 0.02 eV (0.3% on average). The layer is a perfect crystal with at most three molecules in its cell, on a flat face. So small a cell can space the heads unevenly, which overstates a layer's crowding. A real layer has disordered chains, domains and pinholes, and may rebuild the face, as thiolates do on Cu, Ag and Au by binding adatoms. The search started from the stated form of the head, with acidic protons free to move, so another form may be lower. No barrier to forming the layer, or to its falling apart, was calculated. The energies leave out the entropy that a gas loses on binding, and any solvent, so they don't by themselves say which density forms. ", "face": {"name": "bare anatase TiO₂(101)", "made": "The slab was cut from the bulk crystal, with 4 corrugated layers, of which the lowest is held. Its back is bare and relaxed. It keeps the lattice constants of r²SCAN+rVV10, and was relaxed again in each layer's own cell."}, "molecule": {"formula": "C₁₂H₂₆O", "smiles": "OCCCCCCCCCCCC", "R": "dodecyl"}, "equation": "R–OH → RO* + H*", "notation": "* marks what is on the face, and a negative energy is downhill from the clean face and the gas. The H* is on one of the face's anions. A tilt is from the face's normal, and the thickness runs from the clean face's highest atom to each molecule's highest, both other than H, and is averaged over the cell's molecules. The change of work function is that of the vacuum level over the face, against that under the slab. It leaves out band bending.", "layers": [{"molecules_per_nm²": 5.17, "area_per_molecule_Å²": 19.3, "molecules_in_the_cell": 2, "k_points": "3×3", "energy_of_the_equation_per_molecule_eV": {"rev-vdW-DF2": -1.9, "r²SCAN+rVV10": -2.02, "optB88-vdW": -2.4, "BEEF-vdW": -1.38}, "energy_per_area_in_rev-vdW-DF2_eV_per_nm²": -9.8, "change_of_work_function_eV": {"rev-vdW-DF2": -1.82, "r²SCAN+rVV10": -1.79, "optB88-vdW": -1.82, "BEEF-vdW": -1.76}, "tilt_of_each_tail_degrees": [28, 26], "thickness_Å": 14.7, "gauche_bonds_within_the_cell's_tails": 0, "each_molecule's_bonds_to_the_face_Å": ["O–Ti 1.95", "O–Ti 2.19"], "packings_relaxed_with_the_potential": 460, "DFT's_other_packings_above_it_eV_per_molecule": [0.03, 0.11], "notes_on_the_results": {"doubts": ["Protons moved as it relaxed. In each cell the molecules have given 1 to the face, where by the equation they give 2. The values are of the relaxed structure."]}}, {"molecules_per_nm²": 3.45, "area_per_molecule_Å²": 29.0, "molecules_in_the_cell": 2, "k_points": "2×3", "energy_of_the_equation_per_molecule_eV": {"rev-vdW-DF2": -1.87, "r²SCAN+rVV10": -1.98, "optB88-vdW": -2.35, "BEEF-vdW": -1.55}, "energy_per_area_in_rev-vdW-DF2_eV_per_nm²": -6.5, "change_of_work_function_eV": {"rev-vdW-DF2": -1.78, "r²SCAN+rVV10": -1.81, "optB88-vdW": -1.79, "BEEF-vdW": -1.77}, "tilt_of_each_tail_degrees": [51, 52], "thickness_Å": 11.0, "gauche_bonds_within_the_cell's_tails": 0, "each_molecule's_bonds_to_the_face_Å": ["O–Ti 2.23", "O–Ti 2.24"], "packings_relaxed_with_the_potential": 473, "DFT's_other_packings_above_it_eV_per_molecule": [0.02, 0.09, 0.13], "doubts": ["Some of these results are doubtful; see the notes after them."], "notes_on_the_results": {"doubts": ["Protons moved as it relaxed. In each cell the molecules have given none to the face, where by the equation they give 2. The values are of the relaxed structure."]}}, {"molecules_per_nm²": 2.58, "area_per_molecule_Å²": 38.7, "molecules_in_the_cell": 1, "k_points": "3×3", "energy_of_the_equation_per_molecule_eV": {"rev-vdW-DF2": -1.88, "r²SCAN+rVV10": -2.01, "optB88-vdW": -2.36, "BEEF-vdW": -1.49}, "energy_per_area_in_rev-vdW-DF2_eV_per_nm²": -4.9, "change_of_work_function_eV": {"rev-vdW-DF2": -1.37, "r²SCAN+rVV10": -1.38, "optB88-vdW": -1.37, "BEEF-vdW": -1.36}, "tilt_of_each_tail_degrees": [64], "thickness_Å": 8.1, "gauche_bonds_within_the_cell's_tails": 0, "each_molecule's_bonds_to_the_face_Å": ["O–Ti 2.24"], "packings_relaxed_with_the_potential": 218, "DFT's_other_packings_above_it_eV_per_molecule": [0.11], "doubts": ["Some of these results are doubtful; see the notes after them."], "notes_on_the_results": {"doubts": ["Protons moved as it relaxed. In each cell the molecules have given none to the face, where by the equation they give 1. The values are of the relaxed structure."]}}], "between_the_densities": {"molecules_per_nm²_with_the_lowest_energy_per_molecule": {"rev-vdW-DF2": 5.17, "r²SCAN+rVV10": 5.17, "optB88-vdW": 5.17, "BEEF-vdW": 3.45}, "one_density_is_within_0.05_eV_of_the_lowest_in_every_method": false, "energy_of_each_added_molecule_eV": {"from 2.58 to 3.45 per nm²": {"rev-vdW-DF2": -1.9, "r²SCAN+rVV10": -1.9, "optB88-vdW": -2.3, "BEEF-vdW": -1.7}, "from 3.45 to 5.17 per nm²": {"rev-vdW-DF2": -1.9, "r²SCAN+rVV10": -2.1, "optB88-vdW": -2.5, "BEEF-vdW": -1.0}}, "note": "An added molecule's energy is a small difference between two layers, which magnifies their errors several times."}, "structure_of_one_layer": {"molecules_per_nm²": 5.17, "cell_Å": [[1.888, 5.124, 0.0], [-7.55, 0.0, 0.0], [0.0, 0.0, 48.0]], "atoms_Å": ["O -3.78 1.53 1.00 held", "Ti -3.78 3.12 1.88 held", "O -5.66 3.63 1.66 held", "O -3.78 5.08 2.40 held", "Ti -3.78 0.34 2.41 held", "O -3.78 2.17 3.38 held", "O -5.66 5.04 4.48", "Ti -0.01 1.67 5.32", "O -5.66 2.07 5.39", "O -0.00 3.57 5.97", "Ti -5.66 3.93 6.06", "O -0.01 0.64 6.88", "O -5.69 3.56 8.03", "Ti -0.02 0.27 8.79", "O -5.67 0.64 8.92", "O -0.01 2.10 9.61", "Ti -5.65 2.48 9.61", "O -5.67 4.31 10.38", "O -5.52 2.15 11.60", "Ti -5.75 4.09 12.25", "O -0.05 4.36 12.42", "O -0.02 0.78 12.90", "Ti -5.63 1.12 13.13", "O -5.82 2.96 13.94", "O -0.00 1.53 1.00 held", "Ti -0.00 3.12 1.88 held", "O -1.89 3.63 1.66 held", "O -0.00 5.08 2.40 held", "Ti -0.00 0.34 2.41 held", "O -0.00 2.17 3.38 held", "O -1.89 5.03 4.49", "Ti -3.77 1.64 5.33", "O -1.89 2.07 5.40", "O -3.78 3.57 6.00", "Ti -1.89 3.94 6.10", "O -3.78 0.63 6.89", "O -1.86 3.55 8.06", "Ti -3.77 0.21 8.85", "O -1.89 0.63 8.96", "O -3.78 2.13 9.49", "Ti -1.90 2.50 9.73", "O -1.93 4.33 10.45", "O -2.01 2.14 11.63", "Ti -1.91 3.89 12.47", "O -3.79 4.40 12.52", "O -3.80 0.69 13.42", "Ti -1.90 1.14 13.38", "O -1.86 2.87 14.01", "O -7.04 5.44 15.07", "C -7.63 5.56 16.36", "C -7.60 4.21 17.09", "C -7.82 4.34 18.60", "C -7.71 3.01 19.34", "C -7.83 3.16 20.86", "C -7.74 1.83 21.61", "C -7.85 1.98 23.13", "C -7.78 0.65 23.89", "C -7.87 0.82 25.41", "C -7.82 -0.50 26.18", "C -7.90 -0.32 27.69", "C -7.88 -1.64 28.46", "H -8.66 5.95 16.28", "H -7.05 6.31 16.95", "H -6.62 3.74 16.91", "H -8.35 3.54 16.63", "H -8.81 4.80 18.80", "H -7.07 5.05 19.01", "H -8.49 2.32 18.98", "H -6.75 2.53 19.09", "H -8.79 3.65 21.11", "H -7.03 3.83 21.23", "H -6.79 1.32 21.36", "H -8.55 1.15 21.26", "H -7.04 2.65 23.49", "H -8.80 2.49 23.38", "H -8.59 -0.01 23.54", "H -6.83 0.13 23.63", "H -8.81 1.35 25.66", "H -7.05 1.48 25.75", "H -6.89 -1.04 25.92", "H -8.65 -1.15 25.84", "H -7.06 0.32 28.03", "H -8.82 0.24 27.95", "H -8.74 -2.28 28.17", "H -7.94 -1.48 29.55", "H -6.96 -2.21 28.25", "O -4.35 5.70 15.17", "C -3.81 4.60 15.94", "C -4.00 4.83 17.43", "C -3.84 3.52 18.22", "C -4.01 3.70 19.73", "C -3.93 2.38 20.50", "C -4.06 2.55 22.01", "C -3.99 1.23 22.77", "C -4.10 1.39 24.29", "C -4.03 0.06 25.04", "C -4.12 0.22 26.56", "C -4.07 -1.11 27.31", "C -4.12 -0.95 28.83", "H -2.75 4.51 15.67", "H -4.30 3.67 15.61", "H -5.01 5.24 17.61", "H -3.28 5.59 17.79", "H -2.85 3.08 18.01", "H -4.58 2.79 17.85", "H -3.24 4.40 20.11", "H -4.98 4.19 19.93", "H -2.97 1.88 20.27", "H -4.72 1.70 20.14", "H -5.02 3.06 22.25", "H -3.26 3.23 22.38", "H -4.80 0.56 22.42", "H -3.04 0.71 22.52", "H -3.29 2.06 24.64", "H -5.04 1.91 24.54", "H -3.09 -0.46 24.78", "H -4.85 -0.60 24.70", "H -5.05 0.76 26.83", "H -3.29 0.87 26.91", "H -4.91 -1.75 26.98", "H -3.15 -1.65 27.03", "H -3.27 -0.36 29.20", "H -4.10 -1.92 29.35", "H -5.04 -0.43 29.14", "H -6.50 3.27 14.57", "H -7.25 0.50 15.16"]}, "run_times": ["rev-vdW-DF2 relaxation of a molecule in VASP, with the learned potential PET-MAD-S choosing the steps, 2 runs (39 atoms): 307 to 348 s each on 32 vCPUs (AMD EPYC).", "single points of a molecule in VASP, in rev-vdW-DF2, optB88-vdW, BEEF-vdW (39 atoms): 486 s on 32 vCPUs (AMD EPYC).", "single points of a molecule in VASP, in r²SCAN+rVV10 (39 atoms): 448 s on 32 vCPUs (AMD EPYC).", "search over packings with the learned potential PET-MAD-S and D3, 12 runs (66 to 150 atoms): 515 to 2,374 s each on 32 vCPUs (AMD EPYC, Intel Xeon).", "rev-vdW-DF2 relaxation in VASP, with the learned potential PET-MAD-S choosing the steps, 12 runs (72 to 150 atoms): 538 to 1,950 s each on 32 vCPUs (AMD EPYC, Intel Xeon).", "rev-vdW-DF2 relaxation in VASP, with the learned potential PET-MAD-S choosing the steps, 3 runs (48 atoms): 958 to 5,595 s each on 16 vCPUs (AMD EPYC).", "single points in VASP, in rev-vdW-DF2, optB88-vdW, BEEF-vdW, 4 runs (72 to 150 atoms): 812 to 946 s each on 32 vCPUs (AMD EPYC).", "single points in VASP, in r²SCAN+rVV10, 5 runs (48 to 150 atoms): 847 to 2,678 s each on 32 vCPUs (AMD EPYC).", "single points in VASP, in rev-vdW-DF2, with spin, 3 runs (87 to 150 atoms): 464 to 1,513 s each on 32 vCPUs (AMD EPYC).", "single points in VASP, in rev-vdW-DF2, optB88-vdW, BEEF-vdW (48 atoms): 981 s on 16 vCPUs (AMD EPYC).", "search over packings with the learned potential PET-MAD-S and D3, 6 runs (57 to 87 atoms): 183 to 528 s each on 16 vCPUs (AMD EPYC, Intel Xeon)."]}